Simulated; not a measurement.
{"property": "nucleation of a metal on a surface: a small cluster, flat against heaped", "metal": "Ru", "atoms": 3, "substrate": "bare α-MoO₃(010)", "series": ["Ru clusters on bare α-MoO₃(010), by the number of atoms", "Clusters of 3 atoms on bare α-MoO₃(010), by the metal", "Clusters of 3 Ru atoms, by the substrate"], "slab": "The slab was cut from the bulk crystal, with one double layer of octahedra, of which the lower Mo and two in three of their O are held. Its cell has 72 atoms. The face's indices are those of the setting Pbnm. The slab is one sheet. A metal can give electrons to this oxide's low empty band. Its energies would then depend more on the cell, the k-mesh and any self-trapping, which weren't tested here.", "method": "Plane-wave PAW DFT, with a dipole correction, a 2×2 k-mesh shifted off Γ and 0.03 eV of Gaussian smearing, from which the energies are extrapolated to none. r²SCAN+rVV10 (cutoff 570 eV) chose the structures. PBEsol (510 eV) and rev-vdW-DF2 (510 eV) relaxed those again wherever they give a value, with no wider search. All are on r²SCAN+rVV10's lattice. In the DFT code each final energy had a search for lower electronic states with collinear spins, which doesn't try every magnetic order. There is no spin–orbit, zero-point or thermal term, and no vibrations were calculated. The free atom is in each method's lowest state, which needn't be the real atom's.", "search": "The learned potentials PET-MAD-S v1.6.0 and PET-OMat-S v1.0.0 (with D3) and a third one relaxed 390 random, grown and altered starts, and any that split or came within 4.3 Å of its periodic image was dropped. r²SCAN+rVV10 at 450 eV on a 1×1 k-mesh shifted off Γ began to relax 17 of their low structures, and went on with 8, of which 4 had the full settings. A potential also chose some of the relaxations' steps, but every structure here ends on DFT's own forces (at most 0.06 eV/Å, or 0.08 in the other relaxed methods).", "definitions": "A cluster is heaped if an atom sits on top of others, or stands over 1.2 Å above one and clearly further from the slab, so an upright one counts. Any other is called flat, and can be tilted, puckered or even three-dimensional. Either may be a saddle. One under which a bond of the slab has parted counts apart, as reacted. Reactions, alloying and defects weren't searched for. But for their difference, the energies are of the lower of flat and heaped, and a positive binding is a gain.", "known_errors": "This method missed our own marks against measurements. In r²SCAN+rVV10, dimers' binding on metals had a median error of 47% (0.09 eV; always guessing the measured median gives 34%), too strong in 6 of 14, with the right sign in 10 of 11 changes over 0.1 eV. Lone atoms' binding, nearly all on metals, had a median error of 26% (0.53 eV; always guessing the measured median gives 15%), too strong in 21 of 26, with the right sign in 48 of 62 changes over 0.1 eV. Whether the flat cluster of six is the lower gave the observed wetting in 50 of 59 pairs, and wrongly said 'wets' in 9 and 'does not wet' in 0, while guessing that metals alone are wetted gets 50. No nitride, silica or passivated face was among these. A search of twice the effort from another seed, on 25 random pairs of this sort, ended over 0.1 eV lower for 8 of 129 structures and as much higher for 1 (by at most 1.2 eV, or 11% of that one's binding against free atoms). It found 6 forms that the first hadn't, and missed 3. With a denser mesh (and a metal one layer thicker) or a wider sheet, the binding per atom of 12 clusters of four against free atoms moved by at most 0.09 eV (2%). Heaped less flat moved by at most 0.11 eV (10% of its mean size), but for one case whose new search missed the lowest heap, by 2.0 eV.", "doubts": ["Some of these results are doubtful; see the notes after them."], "note": "Its heaped form reaches 1.8 Å deeper than the flat one, into the surface or a hollow of it, and so isn't a mound on top.", "energies_eV": {"heaped less flat, for the whole cluster (positive if flat is lower)": {"r²SCAN+rVV10": 0.84, "PBEsol": 0.59, "rev-vdW-DF2": 0.65}, "binding per atom, against lone adatoms": {"r²SCAN+rVV10": 0.67, "PBEsol": 0.81, "rev-vdW-DF2": 0.77}, "binding of the last atom, against a lone adatom": {"r²SCAN+rVV10": 0.9, "PBEsol": 0.93, "rev-vdW-DF2": 0.8}, "energy per atom over the bulk metal": {"r²SCAN+rVV10": 2.21, "PBEsol": 2.19, "rev-vdW-DF2": 2.19}, "binding per atom, against free atoms": {"r²SCAN+rVV10": 4.46, "PBEsol": 5.58, "rev-vdW-DF2": 4.97}}, "agreement_on_the_sign": {"heaped less flat, for the whole cluster (positive if flat is lower)": "all 3 methods agree", "binding per atom, against lone adatoms": "all 3 methods agree"}, "structures_in_r²SCAN+rVV10": {"surface_cell_ang": [[11.04, 0.0], [0.0, 11.71]], "flat": {"shape": "planar", "raised_atoms": 0, "distances_between_neighbours_ang": [2.44, 2.44, 2.72], "each_atom's_nearest_in_the_slab_ang": ["O 1.98, O 1.98", "O 1.95, O 2.01, O 2.02", "O 1.95, O 2.01, O 2.02"], "heights_over_the_clean_slab's_highest_atom_but_H_ang": [0.3, 0.0, 0.0], "largest_move_of_a_slab_atom_but_H_ang": 0.44, "bader_charge_e": 2.31, "atoms'_Hirshfeld_moments_muB": [0.4, 0.7, 0.7], "moment_of_the_cell_muB": 2.0, "highest_filled_and_lowest_empty_level_on_the_mesh_from_the_vacuum_eV": [-5.75, -5.5], "binding_within_the_cluster_lifted_off_and_frozen_eV": 6.07, "binding_of_that_frozen_cluster_to_the_slab_eV": 7.32, "distance_to_its_periodic_image_ang": 8.3, "atoms_from_its_middle_ang": ["Ru 0.00 -1.34 0.20", "Ru 1.36 0.67 -0.10", "Ru -1.36 0.67 -0.10"], "nearest_slab_atoms_ang": ["O 1.87 0.97 -1.96", "O -1.87 0.97 -1.96", "O -1.98 -1.24 0.14", "O 1.98 -1.24 0.14", "O -1.62 2.66 -0.11", "O 1.62 2.66 -0.11", "Mo -1.78 -1.08 -1.80", "Mo 1.78 -1.09 -1.80", "O 0.00 -0.99 -2.52", "Mo 1.84 3.05 -1.83", "Mo -1.83 3.05 -1.84", "O 1.80 -2.96 -1.95", "O -1.80 -2.96 -1.96"]}, "heaped": {"shape": "planar", "raised_atoms": 1, "distances_between_neighbours_ang": [2.46, 2.62], "each_atom's_nearest_in_the_slab_ang": ["O 1.94, O 2.01", "O 1.97, O 1.97, O 2.01, O 2.05", "O 1.97, O 2.09, O 2.17"], "heights_over_the_clean_slab's_highest_atom_but_H_ang": [0.21, -1.83, 0.16], "largest_move_of_a_slab_atom_but_H_ang": 0.57, "bader_charge_e": 2.4, "atoms'_Hirshfeld_moments_muB": [0.5, -0.4, 1.8], "moment_of_the_cell_muB": 2.0, "highest_filled_and_lowest_empty_level_on_the_mesh_from_the_vacuum_eV": [-6.11, -5.78], "binding_within_the_cluster_lifted_off_and_frozen_eV": 4.48, "binding_of_that_frozen_cluster_to_the_slab_eV": 8.07, "distance_to_its_periodic_image_ang": 8.7, "atoms_from_its_middle_ang": ["Ru 0.58 -0.04 0.70", "Ru 0.56 -1.68 -1.34", "Ru -1.14 1.72 0.65"], "nearest_slab_atoms_ang": ["O 2.52 0.05 0.71", "O -1.42 -0.23 0.70", "O -1.39 -1.93 -1.33", "O 2.53 -1.77 -1.48", "O 0.69 0.23 -1.94", "O 0.61 -3.72 -1.46", "O -1.13 3.81 0.56", "O -1.19 2.07 -1.49", "Mo -1.21 0.11 -1.22", "O 0.65 -1.92 -3.87", "Mo 2.49 0.28 -1.08", "Mo -1.18 4.03 -1.18", "Mo -1.33 -3.93 -0.97", "Mo 2.57 -3.83 -1.06", "Mo 0.65 -0.18 -4.09", "O -1.19 0.06 -3.48"]}}, "lone_adatom": {"binding_against_the_free_atom_eV": {"r²SCAN+rVV10": 3.79, "PBEsol": 4.77, "rev-vdW-DF2": 4.2}, "in_r²SCAN+rVV10": {"each_atom's_nearest_in_the_slab_ang": ["O 1.91, O 1.93, O 2.02"], "heights_over_the_clean_slab's_highest_atom_but_H_ang": [-0.03], "largest_move_of_a_slab_atom_but_H_ang": 0.37, "bader_charge_e": 0.99, "atoms'_Hirshfeld_moments_muB": [0.9], "moment_of_the_cell_muB": 0.0, "highest_filled_and_lowest_empty_level_on_the_mesh_from_the_vacuum_eV": [-6.41, -6.05]}}, "free_atom's_unpaired_electrons": {"r²SCAN+rVV10": 4.0, "PBEsol": 4.0, "rev-vdW-DF2": 4.0, "HSE06+D3(BJ)": 4.0}, "bulk_metal_cohesive_energy_eV": {"r²SCAN+rVV10": 6.67, "PBEsol": 7.77, "rev-vdW-DF2": 7.16}, "clean_slab_in_r²SCAN+rVV10": {"band_edges_from_the_vacuum_on_a_2x2_mesh_through_Gamma_eV": [-8.91, -6.58]}, "other_runs": "Those of the lone adatom, the clean slab and the other references are in this pair's record of two atoms, and each smaller cluster's in its own.", "notes_on_the_results": {"doubts": ["Under the heaped cluster of 2, a slab atom over 4.5 Å away moved by 0.4 Å, so its energy may include a change of the surface itself.", "An atom of the heaped cluster of 2 lies 2.0 Å below the slab's highest atom but H, and so in the surface or a hollow of it.", "An atom of the heaped cluster lies 1.8 Å below the slab's highest atom but H, and so in the surface or a hollow of it.", "The program questioned the state or energy of the lone adatom in HSE06+D3(BJ) (dispersion_reference_change), the flat cluster of 2 in HSE06+D3(BJ) (dispersion_reference_change), the heaped cluster of 2 in HSE06+D3(BJ) (dispersion_reference_change) and the clean slab in HSE06+D3(BJ) (dispersion_reference_change)."]}, "run_times": ["relaxations with a learned potential, and not DFT, 4 runs (75 atoms): 1 to 8 s each on one shared H100.", "search for a cluster's structures on the learned potential PET-MAD-S v1.6.0 (75 atoms): 859 s on 8 vCPUs (AMD EPYC).", "search for a cluster's structures on the learned potential PET-OMat-S v1.0.0 (75 atoms): 847 s on 8 vCPUs (AMD EPYC).", "r²SCAN+rVV10 points of a first look at a cluster, in the DFT code, 9 runs (75 atoms): 253 to 745 s each on 8 vCPUs (AMD EPYC, AMD EPYC 9755, Intel Xeon).", "r²SCAN+rVV10 points of a first look at a cluster (first steps chosen on PET-MAD-S v1.6.0, corrected to them), in the DFT code, 4 runs (75 atoms): 414 to 595 s each on 8 vCPUs (AMD EPYC 9755, Intel Xeon).", "r²SCAN+rVV10 points of a first look at a cluster (first steps chosen on PET-OMat-S v1.0.0, corrected to them), in the DFT code, 4 runs (75 atoms): 425 to 1,045 s each on 8 vCPUs (AMD EPYC, AMD EPYC 9755, Intel Xeon).", "r²SCAN+rVV10 points that relax a cluster (first steps chosen on PET-MAD-S v1.6.0, corrected to them), in the DFT code, 4 runs (75 atoms): 847 to 2,157 s each on 8 vCPUs (AMD EPYC, AMD EPYC 9755, Intel Xeon).", "r²SCAN+rVV10 points that relax a cluster, in the DFT code, 2 runs (75 atoms): 586 to 1,213 s each on 8 vCPUs (Intel Xeon).", "r²SCAN+rVV10 points that relax a cluster (first steps chosen on PET-OMat-S v1.0.0, corrected to them), in the DFT code, 2 runs (75 atoms): 678 to 1,163 s each on 8 vCPUs (AMD EPYC 9755, Intel Xeon).", "r²SCAN+rVV10 points that relax a cluster, with the search for lower states, in the DFT code (75 atoms): 789 s on 16 vCPUs (AMD EPYC).", "r²SCAN+rVV10 points that relax a cluster, with the search for lower states (first steps chosen on PET-MAD-S v1.6.0, corrected to them), in the DFT code, 3 runs (75 atoms): 595 to 2,604 s each on 16 vCPUs (AMD EPYC, Intel Xeon, Intel Xeon 6975P-C).", "PBEsol points that relax a cluster, with the search for lower states, in the DFT code (75 atoms): 598 s on 16 vCPUs (Intel Xeon).", "rev-vdW-DF2 points that relax a cluster, with the search for lower states, in the DFT code (75 atoms): 286 s on 16 vCPUs (AMD EPYC).", "r²SCAN+rVV10 single points of a cluster lifted off its slab, with the search for lower states, in the DFT code, 2 runs (3 atoms): 382 to 1,213 s each on 8 vCPUs (AMD EPYC 9755, Intel Xeon).", "PBEsol points that relax a cluster, with the search for lower states (first steps chosen on PET-MAD-S v1.6.0, corrected to them), in the DFT code (75 atoms): 582 s on 16 vCPUs (Intel Xeon 6975P-C).", "rev-vdW-DF2 points that relax a cluster, with the search for lower states (first steps chosen on PET-MAD-S v1.6.0, corrected to them), in the DFT code (75 atoms): 1,350 s on 16 vCPUs (Intel Xeon)."]}